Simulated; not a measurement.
{"film": "amorphous In–Hf oxide (In:Hf = 5:1)", "defect": "an oxygen vacancy", "series": "Oxygen vacancies in amorphous In–Hf oxide (In:Hf = 5:1), from site to site", "method": "Plane-wave PAW DFT in our DFT code, at the one k-point (¼, ¼, ¼) and at the film's own fixed lattice. r²SCAN found the structures, with the middle of a smooth cutoff at 330 eV in the searches and then at 540 eV. HSE06, DD-PBE0 and HISS are single points at those structures, at 510 eV. DD-PBE0 has 1/ε∞ = 0.243 of exact exchange, by the film's calculated ε∞, and HISS is a double range-separated hybrid. An even number of electrons was relaxed without spin, and then tested for a lower magnetic state in r²SCAN, but in the hybrids only at saddles with a narrow gap. \"HSE06, relaxed\" is no single point, but has each structure converged again in HSE06. At each charge DFT relaxed starting structures about the site, and for a full shell that stayed there a learned potential proposed more. The lowest form at the site was taken, which needn't be the lowest in the cell. Where hops were searched, it then settled, step by step, into any lower minimum that it reaches with its electrons kept, either over less than 0.2 eV or, if that minimum is no hop away, by a way no higher than its lowest hop. Values are for the settled form unless they say otherwise. A vacancy lies at that O site of the perfect film which is left over when all O are matched to those by the least movement, so it can move while trapped electrons stay on some of the same metals. An ionised one often settles at another site, and its main level then includes that move. Annealing, which wasn't done, would let an ionised one find lower sites and the glass close up further about it, and so raise its levels. Where no other start held two electrons, some moved metals or an O by 1 to 3 Å to make room for them, and how fast such a form arises is unknown. A hop moves an O or H by over 1.5 Å to another site, or changes what an H is bonded to. It keeps any trapped electrons at every minimum and saddle on its way, and in r²SCAN has a barrier back of at least 0.15 eV. Its barrier is r²SCAN's highest saddle over the start, with no zero-point energy or correction for images. Where it has several, those within 0.1 eV of that one were tested too, and some lower ones, as where its prefactor is large. Its rate adds the waiting time over any of them that lengthens the wait by a quarter or more in some method. An untested one may still be the slowest. A rate is along that one way, and counts no time in any minimum but the start. A hop's end may fall further. A single hop may be undone, so these aren't the activation energies of diffusion. Climbing-image nudged elastic bands (NEBs) ran towards the likeliest neighbouring minima. A saddle was sought at each hump, and any that converged was relaxed down both sides, until saddles, or NEBs with no hump, joined the two ends, or a few rounds had run. The lowest hops found are given, with each sort of end in turn. Rates are from harmonic transition-state theory with quantum modes and no thermal expansion, times Skodje and Truhlar's tunnelling factor for a parabolic barrier. A prefactor is one saddle's rate divided by exp(−barrier/kT), so it includes the zero-point energy, which the barrier leaves out. Every method's rate has r²SCAN's prefactor, in which any other mode within 15 cm⁻¹ of zero counts as 15. The modes are the whole cell's, at the lower cutoff. Structures and charges are r²SCAN's. A metal counts as bonded to O and to H within 2.65 and 2.45 Å for In and 2.75 and 2.45 Å for Hf. A bond to O is broken or made if it passes that by 0.15 Å on both sides. Coordinates are in Å from the O, the vacant site, the H or the middle of two H.", "film's_making": "The film is modelled by 6 cubic and periodic cells of 155 atoms, with no surface and no hydrogen of their own. They're fully oxidised (In at +3, Hf at +4), so no cation dopes them, and they have no carriers. A learned potential cooled each from a melt, at 30 K/ps from 1,900 to 700 K, at no pressure. Its cations began mixed at random, and cells so small can't show whether they would separate. 5 more of this film's cells were dropped for beginning to crystallise. r²SCAN relaxed the cells to zero pressure, though a cube keeps a shear stress, mostly of 1 to 2 GPa, and aged them: it put a vacancy (neutral, and +2) or a proton at each O, or a hydride beside each metal atom, relaxed, undid that and relaxed again, and kept forms that were over 0.04 eV lower with no O–O or metal–metal bond. A wider search can still find lower ones. A sputtered or ALD film isn't made so, and its structure may differ.", "known_errors": "A random sample of defects was repeated, across some tens of amorphous oxides of In or Sn with various other cations. At the same structures, 55 r²SCAN barriers differed in VASP by 0.04 eV (root mean square; 5% of their mean). Against the RPA at the same structures, 227 barriers differed by 14% of their mean in r²SCAN, 8% in HSE06, 7% in DD-PBE0 and 18% in HISS (root mean squares). On average r²SCAN's were 7% lower, and HISS's 7% higher. The following tests are of the same methods in amorphous In–Ga–Zn oxides, and not in this film. At 34 sites r²SCAN's search was repeated with twice the effort and another seed. Of their 50 lowest barriers, 37 stayed within 0.05 eV. The rest moved by a median of 24%, and three several-fold, mostly as the defect began in another form. At the full cutoff and with opposite finite differences, 12 hops' r²SCAN prefactors moved by 0.08 of a decade (root mean square; 20%), but the harmonic approximation itself wasn't tested. Converged again in cells eight times as large, in r²SCAN at the lower cutoff, 61 barriers moved by 0.10 eV (root mean square; 12% of their mean), and most where the defect rearranges the film widely. Nine more had saddles whose filled level lay over r²SCAN's conduction edge or within 0.3 eV of it, and at least four of those ionised. Even with their electrons kept at the defect, the nine fell by 25% on average (17% in HSE06 at those structures), and two by over 75%. ", "lab_check": "Nothing that this method gives for defects in this film has been checked against measurements. Against six measured amorphous oxides with Sn or Mg, HSE06's gaps were on average 31% too narrow, and HISS's and DD-PBE0's 12 and 15% off (root mean squares). What follows is of the same method in oxides of In, Ga and Zn alone. We found no measured barrier or rate that is known to be this defect's, so these values are unchecked. Models of films' anneals and transistors' drift that were built on like calculations have missed their tests against measurements.", "cell": {"atoms": "In50 Hf10 O95", "side_Å": 12.59, "film's_density_g/cm³": 7.47}, "site": "cell 5, site 150 (In3Hf), an O that was chosen at random, apart from its cell's others", "charges": [{"charge": "+2", "start": {"vacant_O_site_in_the_perfect_film,_which_isn't_the_chosen_one": {"its_metals_(and_how_many_O_each_has)": "In at 2.10 Å (6 O), In at 2.21 Å (6 O), Hf at 2.37 Å (7 O), In at 2.38 Å (6 O)", "Bader_charge_e": -1.31, "electron's_potential_energy_over_the_mean_at_O_eV": 0.19}}, "search": "34 relaxations at neighbouring places, 56 NEBs and 50 saddles", "hops": [{"hop": "the vacancy moves", "saddles_on_the_way": 2, "at_the_highest": "a rearrangement on the way", "film's_change": {"furthest_move": "O by 1.83 Å", "move_over_0.5_Å": "4 O and 1 In", "bonds_broken": "6 In–O and 1 Hf–O", "bonds_made": "2 In–O and 1 Hf–O"}, "saddle": {"its_unstable_mode_moves_most": "O", "moving_O's_metals": "In at 2.05 Å (5 O), In at 2.20 Å (6 O), Hf at 2.27 Å (7 O)", "atoms_within_3.5_Å_of_the_moving_O_xyz": "O 0.00 0.00 0.00; In -1.48 1.11 0.88; In 0.45 -0.23 -2.14; Hf 2.12 -0.56 0.59; O 2.18 0.92 -0.85; O 1.01 -2.33 1.03; O -0.88 -1.90 -1.95; In -0.87 -2.80 0.01; O 1.98 -1.71 -1.43; O -0.39 2.96 0.66; In 1.37 2.76 -0.32; O -1.25 0.37 2.94; O 1.91 -0.24 2.75; O -2.36 -2.10 1.21", "imaginary_wavenumber_cm⁻¹": 41}, "end": {"metals_about_the_emptied_site": "In3Hf"}, "end_over_the_start_eV": {"r²SCAN": 0.16, "HSE06": 0.2, "DD-PBE0": 0.19, "HISS": 0.28, "HSE06, relaxed": 0.19}, "barrier_eV": {"r²SCAN": 0.31, "HSE06": 0.31, "DD-PBE0": 0.31, "HISS": 0.33}, "barrier's_range_across_methods": {"eV": 0.03, "percent_of_their_mean": 9}, "zero-point_change_eV": -0.03, "other_saddles_that_slow_it": [{"over_r²SCAN's_highest_eV": {"r²SCAN": -0.07, "HSE06": -0.02, "DD-PBE0": -0.01, "HISS": 0.05}, "imaginary_wavenumber_cm⁻¹": 60, "zero-point_change_eV": -0.03, "prefactor_THz": {"100 °C": 16.0, "250 °C": 15.0, "400 °C": 14.0}}], "rates": {"100 °C": {"prefactor_THz": 36.0, "log10_of_the_rate_per_second": {"r²SCAN": 9.2, "HSE06": 9.0, "DD-PBE0": 9.0, "HISS": 8.0}, "range_in_decades": 1.3}, "250 °C": {"prefactor_THz": 34.0, "log10_of_the_rate_per_second": {"r²SCAN": 10.3, "HSE06": 10.1, "DD-PBE0": 10.2, "HISS": 9.4}, "range_in_decades": 0.9}, "400 °C": {"prefactor_THz": 34.0, "log10_of_the_rate_per_second": {"r²SCAN": 10.9, "HSE06": 10.7, "DD-PBE0": 10.8, "HISS": 10.2}, "range_in_decades": 0.8}}, "notes": ["At the saddle, a run in relaxed HSE06 failed.", "Its rates count the other saddle given too, while the barrier and the prefactor beside them are those of r²SCAN's highest alone. A height over it is from single points at both saddles, as the search left them, with spin tested only at a narrow gap."]}, {"hop": "the vacancy moves", "saddles_on_the_way": 4, "at_the_highest": "a rearrangement on the way", "film's_change": {"furthest_move": "O by 2.71 Å", "move_over_0.5_Å": "8 O and 1 In", "bonds_broken": "12 In–O and 2 Hf–O", "bonds_made": "11 In–O and 3 Hf–O"}, "saddle": {"its_unstable_mode_moves_most": "O", "moving_O's_metals": "In at 2.11 Å (5 O), Hf at 2.15 Å (8 O), In at 2.25 Å (5 O)", "atoms_within_3.5_Å_of_the_moving_O_xyz": "O 0.00 0.00 0.00; In 0.44 0.84 -1.89; Hf 1.78 0.18 1.19; In -2.01 -0.83 -0.56; O 2.05 1.56 -0.70; O -1.81 1.03 -1.69; O 0.29 -0.24 2.68; O 1.11 -2.26 1.19; In -1.70 2.15 0.53; Hf 1.22 -2.34 -0.92; O -0.90 -2.19 -1.65; O -2.07 -1.59 1.43; O 1.23 -1.03 -2.56; O 2.80 -1.12 -0.25; Hf -0.45 -2.07 2.50; O 1.52 2.00 2.20; O -0.05 3.41 0.10", "imaginary_wavenumber_cm⁻¹": 102}, "end": {"metals_about_the_emptied_site": "In2Hf"}, "end_over_the_start_eV": {"r²SCAN": -0.5, "HSE06": -0.42, "DD-PBE0": -0.43, "HISS": -0.37, "HSE06, relaxed": -0.39}, "barrier_eV": {"r²SCAN": 0.46, "HSE06": 0.58, "DD-PBE0": 0.57, "HISS": 0.72, "HSE06, relaxed": 0.58}, "barrier's_range_across_methods": {"eV": 0.26, "percent_of_their_mean": 45}, "zero-point_change_eV": -0.04, "other_saddles_that_slow_it": [{"over_r²SCAN's_highest_eV": {"r²SCAN": -0.03, "HSE06": -0.05, "DD-PBE0": -0.05, "HISS": -0.06}, "imaginary_wavenumber_cm⁻¹": 104, "zero-point_change_eV": -0.03, "prefactor_THz": {"100 °C": 44.0, "250 °C": 42.0, "400 °C": 41.0}}], "rates": {"100 °C": {"prefactor_THz": 35.0, "log10_of_the_rate_per_second": {"r²SCAN": 7.2, "HSE06": 5.6, "DD-PBE0": 5.8, "HISS": 3.7, "HSE06, relaxed": 5.6}, "range_in_decades": 3.5}, "250 °C": {"prefactor_THz": 32.0, "log10_of_the_rate_per_second": {"r²SCAN": 8.9, "HSE06": 7.8, "DD-PBE0": 7.9, "HISS": 6.5, "HSE06, relaxed": 7.8}, "range_in_decades": 2.5}, "400 °C": {"prefactor_THz": 31.0, "log10_of_the_rate_per_second": {"r²SCAN": 9.9, "HSE06": 9.0, "DD-PBE0": 9.1, "HISS": 8.0, "HSE06, relaxed": 9.0}, "range_in_decades": 1.9}}, "notes": ["Its rates count the other saddle given too, while the barrier and the prefactor beside them are those of r²SCAN's highest alone. A height over it is from single points at both saddles, as the search left them, with spin tested only at a narrow gap. Relaxed HSE06 takes HSE06's."]}, {"hop": "the vacancy moves", "saddles_on_the_way": 5, "at_the_highest": "a rearrangement on the way", "film's_change": {"furthest_move": "O by 2.78 Å", "move_over_0.5_Å": "4 O and 1 In", "bonds_broken": "6 In–O and 3 Hf–O", "bonds_made": "5 In–O and 2 Hf–O"}, "saddle": {"its_unstable_mode_moves_most": "O", "moving_O's_metals": "In at 2.02 Å (5 O), In at 2.11 Å (6 O), Hf at 2.29 Å (7 O)", "atoms_within_3.5_Å_of_the_moving_O_xyz": "O 0.00 0.00 0.00; In -1.29 0.79 1.34; In 0.35 -0.43 -2.04; Hf 1.97 -0.40 1.09; O 2.36 0.77 -0.54; O 0.97 1.39 1.94; In 1.17 2.45 0.09; O 0.97 -2.24 1.31; O -1.08 -2.01 -1.64; In -0.95 -2.82 0.37; O -0.99 2.90 0.56; O 1.77 -2.06 -1.53; O -2.25 -1.72 1.52; O -1.00 1.02 -3.08", "imaginary_wavenumber_cm⁻¹": 64}, "end": {"metals_about_the_emptied_site": "In3Hf"}, "end_over_the_start_eV": {"r²SCAN": 0.33, "HSE06": 0.34, "DD-PBE0": 0.34, "HISS": 0.39, "HSE06, relaxed": 0.29}, "barrier_eV": {"r²SCAN": 0.64, "HSE06": 0.67, "DD-PBE0": 0.66, "HISS": 0.73, "HSE06, relaxed": 0.66}, "barrier's_range_across_methods": {"eV": 0.09, "percent_of_their_mean": 13}, "zero-point_change_eV": -0.03, "other_saddles_that_slow_it": [{"over_r²SCAN's_highest_eV": {"r²SCAN": -0.03, "HSE06": -0.12, "DD-PBE0": -0.11, "HISS": -0.19}, "imaginary_wavenumber_cm⁻¹": 87, "zero-point_change_eV": 0.01, "prefactor_THz": {"100 °C": 18.0, "250 °C": 21.0, "400 °C": 22.0}}, {"over_r²SCAN's_highest_eV": {"r²SCAN": -0.18, "HSE06": -0.08, "DD-PBE0": -0.09, "HISS": -0.01}, "imaginary_wavenumber_cm⁻¹": 102, "zero-point_change_eV": -0.04, "prefactor_THz": {"100 °C": 35.0, "250 °C": 32.0, "400 °C": 31.0}}], "rates": {"100 °C": {"prefactor_THz": 87.0, "log10_of_the_rate_per_second": {"r²SCAN": 4.8, "HSE06": 4.8, "DD-PBE0": 4.9, "HISS": 3.6, "HSE06, relaxed": 4.9}, "range_in_decades": 1.3}, "250 °C": {"prefactor_THz": 87.0, "log10_of_the_rate_per_second": {"r²SCAN": 7.3, "HSE06": 7.3, "DD-PBE0": 7.4, "HISS": 6.4, "HSE06, relaxed": 7.3}, "range_in_decades": 1.0}, "400 °C": {"prefactor_THz": 87.0, "log10_of_the_rate_per_second": {"r²SCAN": 8.6, "HSE06": 8.6, "DD-PBE0": 8.7, "HISS": 7.9, "HSE06, relaxed": 8.7}, "range_in_decades": 0.8}}, "notes": ["Its rates count the other saddles given too, while the barrier and the prefactor beside them are those of r²SCAN's highest alone. A height over it is from single points at both saddles, as the search left them, with spin tested only at a narrow gap. Relaxed HSE06 takes HSE06's."]}]}], "note_on_the_runs": "A run of rough relaxations has up to four, with the time of all and the steps of the longest.", "run_times": ["rough r²SCAN relaxations of a search, in our DFT code, 17 runs (154 atoms): 64 to 1,713 s each on 4 vCPUs (AMD EPYC, Intel Xeon).", "rough r²SCAN bands, with their saddles and descents, in our DFT code, 68 runs (154 atoms): 202 to 4,167 s each on 4 vCPUs (AMD EPYC, Intel Xeon).", "r²SCAN saddle search and single point, in our DFT code, 3 runs (154 atoms): 226 to 463 s each on 8 vCPUs (AMD EPYC, Intel Xeon).", "single points in HSE06, DD-PBE0, HISS, with the search for lower states, in our DFT code, 6 runs (154 atoms): 42 to 82 s each on one H100.", "r²SCAN relaxation and single point, in our DFT code, 4 runs (154 atoms): 190 to 475 s each on 8 vCPUs (AMD EPYC, Intel Xeon).", "HSE06 relaxation and single point, in our DFT code, 3 runs (154 atoms): 25 to 35 s each on one H100.", "the whole cell's rough r²SCAN force constants, by finite differences, in our DFT code, 8 runs (154 atoms): 155 to 208 s each on one H100.", "HSE06 saddle search and single point, in our DFT code, 2 runs (154 atoms): 42 to 65 s each on one H100.", "single points in r²SCAN, HSE06, DD-PBE0, HISS, with the search for lower states, in our DFT code, 7 runs (154 atoms): 45 to 95 s each on one H100."]}